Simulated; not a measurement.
{"material": "amorphous Si₅₆Mg₂₅Sc₁₉ oxide", "family": "silicate, aluminate and oxynitride glasses", "design": {"Al": 0, "Mg": 25, "Sr": 0, "La": 0, "Y": 0, "Sc": 19, "Ta": 0, "Ti": 0, "nitrogen": 0}, "nominal_atomic_percent": {"Si": 21.09, "Mg": 9.42, "Sc": 7.16, "O": 62.34}, "method": "One small cell of this glass, which a learned potential quenched from the melt. r²SCAN in the DFT code relaxed the atoms without spin, in a cell whose volume the potential had set, and HSE06 was run on the result. A gap lies between a cell's highest filled and lowest empty levels at Γ, so tail and defect states count. The formation energy is from the elements' crystals and O₂ and N₂ molecules, with no correction. The quench is many orders of magnitude faster than any real melt's, and the glass has no hydrogen or pores, so a deposited film may be denser or lighter. This composition may crystallise or unmix when it is really melted.", "check_against_measurements": "None of these values has been checked against measurements.", "atoms_in_the_cell": {"Mg": 7, "O": 50, "Sc": 6, "Si": 17}, "shows_crystalline_order": false, "formation_energy_ev_per_atom": -3.072, "r2scan_gap_ev": 5.01, "hse06_gap_ev": 6.146, "relaxation": {"converged": true, "steps": 9, "energy_change_ev": -0.127, "largest_force_left_ev_per_angstrom": 0.031}, "structure_from_the_learned_potential": {"cubic_cell_side_angstrom": 10.208, "positions_angstrom": {"Mg": [[9.737, 6.683, 10.139], [3.049, 5.409, 5.208], [0.471, 0.681, 3.646], [5.818, 3.662, 3.584], [4.892, 5.56, 7.895], [2.477, 5.754, 2.355], [1.646, 2.754, 1.87]], "O": [[4.998, 4.605, 9.65], [1.347, 3.806, 8.806], [10.012, 9.693, 9.464], [6.881, 4.894, 7.628], [0.881, 9.073, 4.338], [9.641, 6.266, 5.401], [4.756, 2.135, 7.624], [9.72, 10.125, 1.877], [3.419, 9.766, 4.611], [3.485, 8.041, 0.044], [6.115, 2.712, 5.417], [6.271, 9.752, 5.811], [7.811, 5.84, 0.138], [2.615, 7.389, 5.416], [2.838, 4.181, 1.237], [1.775, 9.429, 7.709], [6.055, 6.796, 2.022], [8.218, 8.144, 1.052], [3.883, 2.183, 10.103], [10.198, 2.597, 2.808], [6.662, 5.374, 4.188], [9.246, 3.933, 4.855], [2.306, 1.394, 3.123], [5.045, 9.913, 1.167], [1.816, 9.72, 0.973], [8.992, 3.246, 9.296], [7.245, 0.092, 2.544], [5.035, 1.332, 3.438], [2.751, 7.932, 2.737], [1.209, 6.991, 0.995], [0.369, 1.505, 7.916], [9.445, 9.509, 6.887], [4.977, 7.58, 7.057], [1.258, 4.692, 6.358], [5.342, 3.387, 1.703], [7.448, 7.407, 6.108], [4.701, 10.054, 8.867], [2.774, 6.028, 7.983], [6.391, 1.879, 9.722], [5.416, 7.713, 4.443], [7.479, 2.71, 3.105], [4.325, 4.445, 6.33], [3.513, 2.153, 5.345], [4.189, 5.536, 3.504], [8.951, 1.257, 4.618], [6.018, 7.863, 9.847], [1.417, 5.102, 3.874], [0.721, 1.79, 0.26], [8.547, 8.395, 3.639], [0.138, 6.164, 8.393]], "Sc": [[7.173, 4.052, 9.389], [7.719, 5.409, 5.923], [6.87, 0.904, 4.551], [6.015, 1.383, 1.588], [9.32, 8.265, 5.411], [3.002, 7.95, 7.372]], "Si": [[5.575, 6.404, 3.53], [0.323, 4.985, 5.033], [4.707, 2.88, 6.211], [3.558, 1.105, 4.086], [0.236, 2.64, 9.064], [1.344, 5.218, 7.961], [2.278, 8.185, 1.148], [0.314, 10.07, 7.903], [4.951, 1.468, 9.056], [6.965, 7.095, 0.721], [2.405, 8.535, 4.275], [6.017, 8.171, 5.916], [4.846, 8.979, 10.114], [8.383, 9.213, 2.302], [4.234, 3.693, 0.551], [0.431, 0.188, 0.546], [8.944, 2.679, 3.774]]}}, "structure_relaxed_by_dft": {"cubic_cell_side_angstrom": 10.208, "positions_angstrom": {"Mg": [[9.713, 6.768, 10.085], [3.04, 5.391, 5.182], [0.491, 0.695, 3.659], [5.852, 3.631, 3.584], [4.871, 5.524, 7.877], [2.451, 5.753, 2.348], [1.697, 2.703, 1.827]], "O": [[5.011, 4.599, 9.645], [1.355, 3.789, 8.797], [9.995, 9.669, 9.452], [6.854, 4.863, 7.603], [0.892, 9.1, 4.375], [9.647, 6.253, 5.44], [4.798, 2.155, 7.636], [9.714, 10.134, 1.875], [3.43, 9.755, 4.627], [3.504, 8.056, 0.106], [6.126, 2.709, 5.416], [6.293, 9.738, 5.835], [7.797, 5.888, 0.09], [2.605, 7.376, 5.406], [2.824, 4.199, 1.212], [1.732, 9.359, 7.69], [6.062, 6.771, 2.025], [8.204, 8.154, 1.083], [3.842, 2.202, 10.092], [0.048, 2.605, 2.813], [6.623, 5.359, 4.212], [9.257, 3.929, 4.848], [2.346, 1.371, 3.119], [5.043, 9.954, 1.207], [1.809, 9.741, 0.965], [8.991, 3.248, 9.244], [7.257, 0.114, 2.581], [5.076, 1.332, 3.471], [2.72, 7.936, 2.747], [1.196, 7.019, 0.967], [0.368, 1.48, 7.898], [9.407, 9.509, 6.879], [4.977, 7.562, 7.045], [1.279, 4.699, 6.358], [5.305, 3.38, 1.713], [7.448, 7.372, 6.118], [4.657, 10.062, 8.893], [2.778, 6.033, 7.993], [6.356, 1.882, 9.762], [5.434, 7.712, 4.444], [7.518, 2.742, 3.065], [4.311, 4.427, 6.303], [3.527, 2.128, 5.346], [4.164, 5.561, 3.482], [8.966, 1.273, 4.587], [6.016, 7.919, 9.877], [1.417, 5.099, 3.878], [0.69, 1.78, 0.244], [8.564, 8.427, 3.663], [0.147, 6.146, 8.402]], "Sc": [[7.168, 4.056, 9.342], [7.722, 5.394, 5.909], [6.893, 0.904, 4.594], [6.046, 1.402, 1.613], [9.34, 8.237, 5.423], [3.006, 7.944, 7.351]], "Si": [[5.564, 6.397, 3.533], [0.328, 4.978, 5.044], [4.713, 2.867, 6.206], [3.596, 1.084, 4.089], [0.233, 2.63, 9.031], [1.35, 5.211, 7.966], [2.262, 8.207, 1.163], [0.288, 10.047, 7.885], [4.926, 1.479, 9.071], [6.953, 7.112, 0.725], [2.401, 8.544, 4.287], [6.029, 8.157, 5.919], [4.839, 9.024, 10.162], [8.382, 9.225, 2.324], [4.225, 3.699, 0.54], [0.404, 0.183, 0.535], [8.974, 2.683, 3.746]]}}, "run_times": ["a learned potential's quench at 7 K/ps in LAMMPS, 4 melts to a run, 4 runs (398 to 401 atoms): 4,043 to 4,863 s each on 4 vCPUs (AMD EPYC).", "a learned potential's quench of 6 small cells in LAMMPS (80 atoms): 360 s on 4 vCPUs (AMD EPYC).", "r²SCAN relaxation, 6 runs (80 to 82 atoms): 22 to 75 s each on 16 vCPUs (AMD EPYC, Intel Xeon).", "r²SCAN single point, 6 runs (80 to 82 atoms): 11 to 32 s each on 16 vCPUs (AMD EPYC, Intel Xeon).", "HSE06 single point, 6 runs (80 to 82 atoms): 23 to 55 s each on 16 vCPUs (Intel Xeon)."]}